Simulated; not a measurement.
{"material": "I-42m Ag₂ZnSnS₄(001) on P6₃/mmc WS₂(0001)", "family": "junctions of semiconductors and insulators", "design": {"substrate": "WS2", "film": "Ag2ZnSnS4", "fit": 1}, "method": "One abrupt interface between two stoichiometric slabs in vacuum, at 0 K, with the film strained to the substrate. Each crystal was relaxed beforehand in r²SCAN+rVV10 in VASP. The learned potential PET-MAD ranked its faces and endings, and with D3 chose the arrangement, and but for a ferromagnet set the film's thinning and inner displacements and each slab's far face, which DFT holds as they are. r²SCAN+rVV10 in our DFT code (PAW, 480 eV, dipole correction) relaxed up to 6 Å on each side of the interface, and the same atoms of each slab alone, for up to three pairs of endings. The values are those of the pair with the highest work of separation less what its two cuts cost in the potential. Band edges are those of the unstrained bulk crystals in HSE06, plus any spin–orbit shift from r²SCAN in VASP, lined up by the atoms' potentials in each slab's middle, and followed to the interface along any field there.", "check_against_measurements": {"summary": "The valence offsets were compared with published measurements on 103 pairs, whatever face was measured, and the conduction offsets on 40, many of them derived from measured gaps. They were 0.91 and 0.93 eV off (root mean square). Half of the valence offsets were within 0.38 eV, but 19 missed by over 1 eV, and the worst by 3.9 eV. Sorted afterwards, those with a face that is said to be made neutral by a partly filled plane, or with a warning of a field, did no better than predicting no change, and those with a gap of over 6 eV were about 1.2 eV off. The work and the dipole are unchecked. About a fifth of the library was added after this comparison: most of its magnets, ordered alloys and semimetals, every crystal of over 24 atoms, and those with Pr, Nd or a noble gas.", "properties": {"valence offset": {"bar": "missed, with a mean error in a change of 0.92 eV, against a bar of 0.35 and 1.76 for predicting no change", "least_change_taken_as_resolved": "0.95 eV"}, "conduction offset": {"bar": "missed, with a mean error in a change of 0.70 eV, against a bar of 0.35 and 1.42 for predicting no change", "least_change_taken_as_resolved": "0.95 eV"}}}, "warnings": ["Nothing tests whether the two crystals would react, or whether this interface could be grown. Other faces, endings or oxygen contents can give very different values."], "caution": "Some of these results are doubtful; see the notes after them.", "substrate": {"formula": "WS2", "space_group": "P6_3/mmc", "lattice_lengths_A": [3.167, 3.167, 12.419], "face": "(0001)", "cells_in_the_ending": 1, "outer_planes_before_relaxing": "S, W at 1.6 Å", "hse06_gap_eV": 1.5, "spin_orbit_coupling_included": true, "bare_ionisation_energy_eV": 5.46, "bare_electron_affinity_eV": 3.95}, "film": {"formula": "Ag2ZnSnS4", "space_group": "I-42m", "lattice_lengths_A": [5.451, 5.451, 12.152], "face": "(001)", "cells_in_the_ending": 1, "outer_planes_before_relaxing": "Ag, S₂ at 1.6 Å", "hse06_gap_eV": 1.32, "spin_orbit_coupling_included": true, "bare_ionisation_energy_eV": 5.6, "bare_electron_affinity_eV": 4.28}, "fit": "3 cells of Ag₂ZnSnS₄(001) on 10 of WS₂(0001), with [010] along [1-100], in 86.9 Å² and 216 atoms; the film is strained by +0.7% and −3.1% in the plane and +1.6% along its normal", "values": {"valence_offset_eV": 0.33, "conduction_offset_eV": 0.16, "work_of_separation_J_per_m2": 0.4, "shortest_distance_across_A": 2.57, "interface_dipole_eV": 0.48, "alignment": "staggered (type II), with the lower conduction edge in WS₂ and the higher valence edge in Ag₂ZnSnS₄"}, "standard_errors": {}, "definitions": {"valence_offset_eV": "The film's valence edge less the substrate's.", "conduction_offset_eV": "The film's conduction edge less the substrate's.", "work_of_separation_J_per_m2": "The energy to part the interface into two relaxed slabs, with the film still strained.", "shortest_distance_across_A": "The shortest distance between an atom of the substrate and one of the film.", "interface_dipole_eV": "How far joining raises the film's levels against the substrate's, from where a common vacuum level puts them."}, "search": ["the learned potential PET-MAD, with D3's dispersion, relaxed 32 placings, and has a work of separation of 0.52 J/m² for this one", "WS₂ ends, before relaxing and in one cell of its face, in S, W at 1.6 Å", "Ag₂ZnSnS₄ ends, before relaxing and in one cell of its face, in Ag, S₂ at 1.6 Å"], "other_endings": [], "bonding": "shortest distance across 2.57 Å (Ag–S, the film's atom first); contacts within 1.17 times their covalent radii and 0.7 Å of both atoms' shortest: Ag–S 3.5 per nm² at 2.57–2.87 Å", "structure": {"cell_A": [[0.0, 5.486, 0.0], [-15.837, 0.0, 0.0], [0.0, 0.0, 60.48]], "symbols": "S W S S W S S W S S W S S W S S W S S W S S W S S W S S W S S W S S W S S W S S W S S W S S W S S W S S W S S W S S W S S W S S W S S W S S W S S W S S W S S W S S W S S W S S W S S W S S W S S W S S W S S W S S W S S W S S W S S W S S W S Ag S S Zn Sn S S Ag Ag S S Zn Sn S S Ag Ag S S Zn Sn S S Ag Ag S S Zn Sn S S Ag Ag S S Zn Sn S S Ag Ag S S Zn Sn S S Ag Ag S S Zn Sn S S Ag Ag S S Zn Sn S S Ag Ag S S Zn Sn S S Ag Ag S S Zn Sn S S Ag Ag S S Zn Sn S S Ag Ag S S Zn Sn S S Ag", "substrate_atoms": 120, "positions_from_the_learned_potential_A": [[-11.08, 0.91, 6.78], [-12.67, 1.83, 8.34], [-11.09, 0.91, 9.9], [-12.67, 1.83, 12.95], [-11.09, 0.91, 14.52], [-12.67, 1.83, 16.08], [-11.09, 0.91, 19.16], [-12.67, 1.83, 20.73], [-11.09, 0.91, 22.29], [-12.67, 1.83, 25.34], [-11.1, 0.91, 26.9], [-12.67, 1.83, 28.47], [-12.67, 3.66, 6.78], [-14.25, 4.57, 8.34], [-12.67, 3.66, 9.9], [-14.25, 4.57, 12.95], [-12.67, 3.66, 14.52], [-14.25, 4.57, 16.08], [-12.67, 3.66, 19.16], [-14.25, 4.57, 20.73], [-12.67, 3.66, 22.29], [-14.25, 4.57, 25.34], [-12.67, 3.66, 26.91], [-14.26, 4.58, 28.47], [-7.92, 0.91, 6.78], [-9.5, 1.83, 8.34], [-7.92, 0.91, 9.9], [-9.5, 1.83, 12.95], [-7.92, 0.91, 14.52], [-9.5, 1.83, 16.08], [-7.92, 0.91, 19.16], [-9.5, 1.83, 20.73], [-7.92, 0.91, 22.29], [-9.5, 1.83, 25.35], [-7.92, 0.9, 26.91], [-9.51, 1.82, 28.46], [-9.5, 3.66, 6.78], [-11.09, 4.57, 8.34], [-9.5, 3.66, 9.9], [-11.09, 4.57, 12.95], [-9.5, 3.66, 14.52], [-11.09, 4.57, 16.08], [-9.5, 3.66, 19.16], [-11.09, 4.57, 20.73], [-9.5, 3.66, 22.29], [-11.09, 4.57, 25.34], [-9.5, 3.67, 26.91], [-11.09, 4.57, 28.47], [-4.75, 0.91, 6.78], [-6.34, 1.83, 8.34], [-4.75, 0.91, 9.9], [-6.33, 1.83, 12.95], [-4.75, 0.91, 14.52], [-6.33, 1.83, 16.08], [-4.75, 0.91, 19.16], [-6.33, 1.83, 20.73], [-4.75, 0.91, 22.29], [-6.34, 1.83, 25.36], [-4.75, 0.91, 26.91], [-6.33, 1.84, 28.47], [-6.33, 3.66, 6.78], [-7.92, 4.57, 8.34], [-6.33, 3.66, 9.9], [-7.92, 4.57, 12.95], [-6.33, 3.66, 14.52], [-7.92, 4.57, 16.08], [-6.33, 3.66, 19.16], [-7.92, 4.57, 20.73], [-6.33, 3.66, 22.29], [-7.92, 4.57, 25.34], [-6.34, 3.67, 26.91], [-7.92, 4.57, 28.48], [-1.58, 0.91, 6.78], [-3.17, 1.83, 8.34], [-1.58, 0.91, 9.9], [-3.17, 1.83, 12.95], [-1.58, 0.91, 14.52], [-3.17, 1.83, 16.08], [-1.58, 0.91, 19.16], [-3.17, 1.83, 20.73], [-1.58, 0.91, 22.29], [-3.17, 1.83, 25.35], [-1.59, 0.9, 26.91], [-3.17, 1.82, 28.48], [-3.17, 3.66, 6.78], [-4.75, 4.57, 8.34], [-3.17, 3.66, 9.9], [-4.75, 4.57, 12.95], [-3.17, 3.66, 14.52], [-4.75, 4.57, 16.08], [-3.17, 3.66, 19.16], [-4.75, 4.57, 20.73], [-3.17, 3.66, 22.29], [-4.75, 4.57, 25.35], [-3.17, 3.66, 26.92], [-4.75, 4.58, 28.48], [-14.25, 0.91, 6.78], [-0.0, 1.83, 8.34], [-14.25, 0.91, 9.9], [-0.0, 1.83, 12.95], [-14.25, 0.91, 14.52], [-0.0, 1.83, 16.08], [-14.25, 0.91, 19.16], [-0.0, 1.83, 20.73], [-14.25, 0.91, 22.29], [-0.0, 1.83, 25.35], [-14.25, 0.91, 26.9], [-0.0, 1.83, 28.45], [-15.84, 3.66, 6.78], [-1.58, 4.57, 8.34], [-15.84, 3.66, 9.9], [-1.58, 4.57, 12.95], [-0.0, 3.66, 14.52], [-1.58, 4.57, 16.08], [-0.0, 3.66, 19.16], [-1.58, 4.57, 20.73], [-0.0, 3.66, 22.29], [-1.59, 4.57, 25.34], [-0.0, 3.67, 26.9], [-1.58, 4.57, 28.48], [-12.94, 4.61, 53.7], [-11.35, 3.01, 53.28], [-9.25, 0.72, 53.28], [-10.29, 4.6, 51.87], [-12.93, 1.86, 51.82], [-11.58, 0.43, 50.41], [-9.0, 3.29, 50.41], [-10.28, 1.85, 48.74], [-12.93, 4.6, 48.75], [-8.93, 0.52, 47.07], [-11.64, 3.2, 47.08], [-12.93, 1.86, 45.67], [-10.29, 4.6, 45.65], [-8.92, 3.19, 44.24], [-11.65, 0.53, 44.24], [-12.92, 4.6, 42.57], [-10.29, 1.86, 42.58], [-11.57, 3.26, 40.9], [-9.0, 0.45, 40.91], [-10.29, 4.6, 39.5], [-12.93, 1.86, 39.48], [-11.56, 0.45, 38.07], [-9.01, 3.27, 38.07], [-10.28, 1.85, 36.4], [-12.93, 4.6, 36.4], [-8.93, 0.55, 34.75], [-11.63, 3.18, 34.75], [-12.91, 1.86, 33.29], [-10.28, 4.61, 33.33], [-8.73, 3.41, 31.93], [-11.81, 0.35, 31.9], [-10.19, 1.79, 30.91], [-7.66, 4.61, 53.7], [-6.07, 3.01, 53.28], [-3.97, 0.72, 53.28], [-5.01, 4.6, 51.87], [-7.65, 1.86, 51.82], [-6.3, 0.43, 50.41], [-3.72, 3.29, 50.41], [-5.0, 1.85, 48.74], [-7.65, 4.6, 48.75], [-3.65, 0.52, 47.07], [-6.36, 3.2, 47.08], [-7.65, 1.86, 45.67], [-5.01, 4.6, 45.65], [-3.64, 3.19, 44.24], [-6.37, 0.53, 44.24], [-7.64, 4.6, 42.57], [-5.01, 1.86, 42.58], [-6.29, 3.26, 40.9], [-3.72, 0.45, 40.91], [-5.01, 4.6, 39.5], [-7.65, 1.86, 39.48], [-6.28, 0.45, 38.07], [-3.73, 3.27, 38.07], [-5.0, 1.85, 36.4], [-7.65, 4.6, 36.4], [-3.65, 0.54, 34.75], [-6.34, 3.18, 34.75], [-7.63, 1.86, 33.3], [-5.0, 4.61, 33.32], [-3.47, 3.39, 31.89], [-6.53, 0.33, 31.91], [-5.05, 1.93, 30.86], [-2.38, 4.61, 53.7], [-0.79, 3.01, 53.28], [-14.53, 0.72, 53.28], [-15.57, 4.6, 51.87], [-2.37, 1.86, 51.82], [-1.02, 0.43, 50.41], [-14.28, 3.29, 50.41], [-15.56, 1.85, 48.74], [-2.37, 4.6, 48.75], [-14.21, 0.52, 47.07], [-1.08, 3.2, 47.08], [-2.37, 1.86, 45.67], [-15.57, 4.6, 45.65], [-14.2, 3.19, 44.24], [-1.09, 0.53, 44.24], [-2.36, 4.6, 42.57], [-15.57, 1.86, 42.58], [-1.01, 3.26, 40.9], [-14.28, 0.45, 40.91], [-15.57, 4.6, 39.5], [-2.37, 1.86, 39.48], [-1.0, 0.45, 38.07], [-14.29, 3.27, 38.07], [-15.56, 1.85, 36.4], [-2.37, 4.6, 36.4], [-14.21, 0.55, 34.74], [-1.08, 3.18, 34.75], [-2.37, 1.87, 33.29], [-15.56, 4.61, 33.33], [-14.01, 3.4, 31.92], [-1.27, 0.32, 31.92], [-15.59, 1.89, 30.95]], "relaxed_positions_A": [[-11.08, 0.91, 6.78], [-12.67, 1.83, 8.34], [-11.09, 0.91, 9.9], [-12.67, 1.83, 12.95], [-11.09, 0.91, 14.52], [-12.67, 1.83, 16.08], [-11.09, 0.91, 19.16], [-12.67, 1.83, 20.73], [-11.09, 0.91, 22.29], [-12.66, 1.83, 25.37], [-11.09, 0.91, 26.94], [-12.67, 1.83, 28.5], [-12.67, 3.66, 6.78], [-14.25, 4.57, 8.34], [-12.67, 3.66, 9.9], [-14.25, 4.57, 12.95], [-12.67, 3.66, 14.52], [-14.25, 4.57, 16.08], [-12.67, 3.66, 19.16], [-14.25, 4.57, 20.73], [-12.67, 3.66, 22.29], [-14.25, 4.57, 25.37], [-12.67, 3.66, 26.94], [-14.26, 4.58, 28.5], [-7.92, 0.91, 6.78], [-9.5, 1.83, 8.34], [-7.92, 0.91, 9.9], [-9.5, 1.83, 12.95], [-7.92, 0.91, 14.52], [-9.5, 1.83, 16.08], [-7.92, 0.91, 19.16], [-9.5, 1.83, 20.73], [-7.92, 0.91, 22.29], [-9.5, 1.83, 25.39], [-7.92, 0.91, 26.95], [-9.51, 1.82, 28.5], [-9.5, 3.66, 6.78], [-11.09, 4.57, 8.34], [-9.5, 3.66, 9.9], [-11.09, 4.57, 12.95], [-9.5, 3.66, 14.52], [-11.09, 4.57, 16.08], [-9.5, 3.66, 19.16], [-11.09, 4.57, 20.73], [-9.5, 3.66, 22.29], [-11.08, 4.57, 25.38], [-9.5, 3.66, 26.95], [-11.09, 4.57, 28.51], [-4.75, 0.91, 6.78], [-6.34, 1.83, 8.34], [-4.75, 0.91, 9.9], [-6.33, 1.83, 12.95], [-4.75, 0.91, 14.52], [-6.33, 1.83, 16.08], [-4.75, 0.91, 19.16], [-6.33, 1.83, 20.73], [-4.75, 0.91, 22.29], [-6.33, 1.83, 25.39], [-4.75, 0.92, 26.95], [-6.33, 1.84, 28.51], [-6.33, 3.66, 6.78], [-7.92, 4.57, 8.34], [-6.33, 3.66, 9.9], [-7.92, 4.57, 12.95], [-6.33, 3.66, 14.52], [-7.92, 4.57, 16.08], [-6.33, 3.66, 19.16], [-7.92, 4.57, 20.73], [-6.33, 3.66, 22.29], [-7.92, 4.58, 25.38], [-6.34, 3.67, 26.95], [-7.92, 4.57, 28.52], [-1.58, 0.91, 6.78], [-3.17, 1.83, 8.34], [-1.58, 0.91, 9.9], [-3.17, 1.83, 12.95], [-1.58, 0.91, 14.52], [-3.17, 1.83, 16.08], [-1.58, 0.91, 19.16], [-3.17, 1.83, 20.73], [-1.58, 0.91, 22.29], [-3.17, 1.83, 25.38], [-1.59, 0.91, 26.94], [-3.16, 1.83, 28.51], [-3.17, 3.66, 6.78], [-4.75, 4.57, 8.34], [-3.17, 3.66, 9.9], [-4.75, 4.57, 12.95], [-3.17, 3.66, 14.52], [-4.75, 4.57, 16.08], [-3.17, 3.66, 19.16], [-4.75, 4.57, 20.73], [-3.17, 3.66, 22.29], [-4.75, 4.58, 25.39], [-3.17, 3.66, 26.95], [-4.75, 4.57, 28.52], [-14.25, 0.91, 6.78], [-0.0, 1.83, 8.34], [-14.25, 0.91, 9.9], [0.0, 1.83, 12.95], [-14.25, 0.91, 14.52], [0.0, 1.83, 16.08], [-14.25, 0.91, 19.16], [0.0, 1.83, 20.73], [-14.25, 0.91, 22.29], [-0.0, 1.83, 25.37], [-14.25, 0.92, 26.93], [0.0, 1.84, 28.47], [-15.84, 3.66, 6.78], [-1.58, 4.57, 8.34], [-15.84, 3.66, 9.9], [-1.58, 4.57, 12.95], [0.0, 3.66, 14.52], [-1.58, 4.57, 16.08], [0.0, 3.66, 19.16], [-1.58, 4.57, 20.73], [0.0, 3.66, 22.29], [-1.59, 4.57, 25.37], [0.0, 3.67, 26.93], [-1.58, 4.57, 28.51], [-12.94, 4.62, 53.7], [-11.34, 3.02, 53.28], [-9.25, 0.74, 53.28], [-10.29, 4.62, 51.87], [-12.93, 1.87, 51.82], [-11.58, 0.45, 50.41], [-9.0, 3.31, 50.41], [-10.28, 1.87, 48.74], [-12.93, 4.62, 48.74], [-8.93, 0.53, 47.07], [-11.64, 3.21, 47.07], [-12.92, 1.87, 45.66], [-10.29, 4.61, 45.65], [-8.92, 3.2, 44.24], [-11.65, 0.54, 44.24], [-12.92, 4.61, 42.57], [-10.29, 1.87, 42.57], [-11.57, 3.27, 40.9], [-9.0, 0.47, 40.9], [-10.28, 4.62, 39.49], [-12.92, 1.87, 39.48], [-11.56, 0.46, 38.07], [-9.01, 3.28, 38.07], [-10.28, 1.87, 36.39], [-12.93, 4.62, 36.4], [-8.94, 0.56, 34.73], [-11.63, 3.18, 34.73], [-12.92, 1.87, 33.28], [-10.29, 4.61, 33.33], [-8.72, 3.44, 31.9], [-11.84, 0.32, 31.87], [-10.22, 1.83, 31.05], [-7.66, 4.62, 53.7], [-6.06, 3.02, 53.28], [-3.97, 0.74, 53.28], [-5.01, 4.62, 51.87], [-7.65, 1.87, 51.82], [-6.3, 0.45, 50.41], [-3.72, 3.31, 50.41], [-5.0, 1.87, 48.74], [-7.65, 4.62, 48.74], [-3.65, 0.53, 47.07], [-6.36, 3.21, 47.07], [-7.64, 1.87, 45.66], [-5.01, 4.61, 45.65], [-3.64, 3.2, 44.24], [-6.37, 0.54, 44.24], [-7.64, 4.61, 42.57], [-5.01, 1.87, 42.57], [-6.29, 3.27, 40.9], [-3.72, 0.47, 40.9], [-5.0, 4.62, 39.49], [-7.65, 1.87, 39.48], [-6.28, 0.46, 38.07], [-3.73, 3.28, 38.07], [-5.0, 1.87, 36.39], [-7.65, 4.62, 36.4], [-3.66, 0.56, 34.72], [-6.34, 3.19, 34.72], [-7.64, 1.87, 33.28], [-5.0, 4.62, 33.31], [-3.44, 3.44, 31.86], [-6.57, 0.3, 31.87], [-5.06, 1.92, 31.09], [-2.38, 4.62, 53.7], [-0.79, 3.02, 53.28], [-14.53, 0.74, 53.28], [-15.57, 4.62, 51.87], [-2.37, 1.87, 51.82], [-1.02, 0.45, 50.41], [-14.28, 3.31, 50.41], [-15.56, 1.87, 48.74], [-2.37, 4.62, 48.74], [-14.21, 0.53, 47.07], [-1.08, 3.21, 47.07], [-2.37, 1.87, 45.66], [-15.56, 4.61, 45.65], [-14.2, 3.2, 44.24], [-1.09, 0.54, 44.24], [-2.36, 4.61, 42.57], [-15.57, 1.87, 42.57], [-1.01, 3.27, 40.9], [-14.28, 0.47, 40.9], [-15.56, 4.62, 39.49], [-2.37, 1.87, 39.48], [-1.0, 0.46, 38.07], [-14.29, 3.28, 38.07], [-15.56, 1.87, 36.39], [-2.37, 4.62, 36.4], [-14.21, 0.56, 34.73], [-1.08, 3.18, 34.74], [-2.37, 1.88, 33.28], [-15.56, 4.61, 33.34], [-14.01, 3.42, 31.89], [-1.28, 0.31, 31.91], [-15.58, 1.89, 31.03]], "largest_force_eV_per_A": 0.019}, "notes_on_the_results": {"known_limit": "An outer plane is only partly filled on Ag₂ZnSnS₄(001) (which keeps Ag of a plane of Ag₂). Such a face's bare levels may be far from a real surface's, and so may the line-up where the crystals hardly bond. The comparison with measurements didn't count these among its partly filled polar planes. Our DFT code often warns that a k-mesh, which is shifted off Γ, lacks the crystal's symmetry. For 107 bulk crystals with that warning, the HSE06 gaps were within 0.1 eV of VASP's. Its effect on the slabs is untested. "}, "run_times": ["structure search with the learned potential PET-MAD and D3 (216 atoms): 339 s on 16 vCPUs (AMD EPYC).", "r²SCAN+rVV10 potentials and edges of a bulk crystal in our DFT code, 2 runs (6 to 8 atoms): 5 to 7 s each on 16 vCPUs (AMD EPYC).", "HSE06 band edges of a bulk crystal in our DFT code, 2 runs (6 to 8 atoms): 10 to 12 s each on 16 vCPUs (AMD EPYC).", "r²SCAN+rVV10 relaxation of a slab in our DFT code, 3 runs (96 to 216 atoms): 62 to 1,129 s each on 16 vCPUs (AMD EPYC).", "r²SCAN+rVV10 single point of a slab in our DFT code, 3 runs (96 to 216 atoms): 66 to 314 s each on 16 vCPUs (AMD EPYC, Intel Xeon)."]}